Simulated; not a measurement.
{"formula": "CaIr2In9", "space_group": "P6/mmm", "property": "orbital make-up of the electronic states", "method": {"name": "r²SCAN, with Löwdin's projections of the states", "program": "our DFT code", "known_error": "In our tests on 61 crystals, our DFT code and VASP agreed within 0.05 eV on a centre and 1 point on a share nine times in ten, but another choice of orbitals often changes a share by 10 to 60% of itself, and typically moves a centre by 0.1 eV, or by 0.3 for an early metal's d and 0.7 for a metal's p."}, "notes": ["Our DFT code projects the states on free atoms' orbitals, made orthogonal by Löwdin's method, and our own script averages over energy, so counts and shares are approximate.", "A shell's centre is the mean energy of the middle 80% of its filled states, over all its element's atoms, and its marks are the means around their 10% and 90% points. Its count includes its share of the bonds, so a formally empty shell has one too.", "Energies are from the Fermi level, and states are counted down to −12 eV, or −17 for In 5s and In 5p. A shell may have gaps between its marks, so its centre is a mean and needn't be a level. Weight in a distant band can pull a mark far out, and the centre too.", "Densities of states are of both spins, and are converged to about 5%, except beside narrow peaks and in dips. Those at the Fermi level are averaged over about 0.1 eV, so beside a steep edge they take in its tail.", "The rest of the states lies in shells that aren't named, such as most elements' outer s, or in no orbital, as between the atoms. Most metals' empty p shells aren't projected on, so their neighbours' counts and shares take in part of that weight.", "The empty d shell of Ca is projected on for the shares, and not for the counts.", "The d shell of Ca is wide enough to take in part of the neighbours' states, so its weight at the Fermi level can be too high.", "These states are calculated without spin–orbit coupling, which would split In 5p and Ir 5d."], "values": {"filled_shells": {"Ir 5d": {"electrons_per_atom": 8.1, "centre_eV": -3.16, "lower_mark_eV": -4.9, "upper_mark_eV": -1.5}, "In 5s": {"electrons_per_atom": 1.1, "centre_eV": -6.02, "lower_mark_eV": -9.3, "upper_mark_eV": -2.5}, "In 5p": {"electrons_per_atom": 2.1, "centre_eV": -3.7, "lower_mark_eV": -8.0, "upper_mark_eV": -1.0}}, "states_at_the_fermi_level_per_eV_per_atom": 0.29, "mean_states_per_eV_per_atom_in_ranges_from_the_fermi_level": {"−1.5 to 0 eV": 0.34, "−0.3 to 0 eV": 0.19, "0 to 0.3 eV": 0.36, "0 to 1.5 eV": 0.5}, "shares_at_the_fermi_level_percent": {"In 5p": 38, "Ir 5d": 21, "In 5s": 17, "Ca 3d": 8, "the rest": 17}, "states_at_the_fermi_level_per_eV_per_atom_of_its_element": {"Ca 3d": 0.27, "Ir 5d": 0.37, "In 5s": 0.066, "In 5p": 0.15}}, "structure": {"cell": {"a": 8.939, "c": 4.177}, "sites": [["Ca", "1a", 0, 0, 0], ["Ir", "2c", "1/3", "2/3", 0], ["In", "3f", 0.5, 0, 0], ["In", "6m", 0.2031, 0.4062, 0.5]], "relaxed_in": "r²SCAN", "starting_structure": "a guess, made by putting other elements into another crystal's structure, and relaxing or resizing it with learned potentials"}, "ground_state": {"method": "r²SCAN", "program": "our DFT code", "energy_above_hull_meV_per_atom": 46, "magnetic_order": "none"}, "notes_on_the_results": {"notes": ["Within 1.5 eV of the Fermi level the density of states, per eV and atom and averaged over about 0.1 eV, is highest (0.76) at +1.35 eV. Within 1.5 eV of the Fermi level it is lowest (0.17) at −0.20 eV."]}, "run_times": {"this_property": ["Our DFT code, r²SCAN single point with density of states, 2 runs (12 atoms, 225 k-points, 1,296-point k-mesh for the density of states): 17 to 32 s each on 16 vCPUs.", "Of these, the runs added for the analysis of the shells (methods run: r²SCAN) used 8.5 vCPU-minutes.", "Of these, the runs added for the analysis of the Fermi level (methods run: r²SCAN) used 4.5 vCPU-minutes.", "A calculation may also rest on runs that weren't added for it."]}}